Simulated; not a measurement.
{"formula": "FrBe2F5", "space_group": "C2", "property": "orbital make-up of the electronic states", "method": {"name": "r²SCAN, with Löwdin's projections of the states", "program": "our DFT code", "known_error": "In our tests on 61 crystals, our DFT code and VASP agreed within 0.05 eV on a centre and 1 point on a share nine times in ten, but another choice of orbitals often changes a share by 10 to 60% of itself, and typically moves a centre by 0.1 eV, or by 0.3 for an early metal's d and 0.7 for a metal's p."}, "notes": ["Our DFT code projects the states on free atoms' orbitals, made orthogonal by Löwdin's method, and our own script averages over energy, so counts and shares are approximate.", "A shell's centre is the mean energy of the middle 80% of its filled states, over all its element's atoms, and its marks are the means around their 10% and 90% points. Its count includes its share of the bonds, so a formally empty shell has one too.", "What a shell has below the lowest energy that is counted, as in the 2s bands of N, O and F, is left out, so its count can be short.", "Energies are from the valence-band top, and states are counted down to −12 eV. A shell may have gaps between its marks, so its centre is a mean and needn't be a level. Weight in a distant band can pull a mark far out, and the centre too.", "The shares of the highest filled and the lowest empty state are means over any states that are degenerate with them. Those within 0.3 eV can differ, since a flatter band nearby can outweigh that state.", "The values leave out spin–orbit coupling.", "The remaining notes are on the crystal's structure and ground state.", "Nearly all the compounds of Fr from which the hull is built are copies of like elements' compounds, so a missing competing phase is likelier than usual.", "The gap of a halide in r²SCAN is typically 25 to 35% too narrow, by our tests.", "With spin–orbit coupling a gap in r²SCAN is usually too narrow, so it needn't be nearer the real one than the gap without."], "caution": "Some of these results are doubtful; see the notes after them.", "values": {"filled_shells": {"F 2p": {"electrons_per_atom": 5.6, "centre_eV": -1.86, "lower_mark_eV": -4.3, "upper_mark_eV": -0.2}}, "shares_within_0.3_eV_of_the_valence_band_top_percent": {"F 2p": 89, "the rest": 11}, "shares_within_0.3_eV_of_the_conduction_band_bottom_percent": {"F 2p": 1, "the rest": 99}, "shares_of_the_highest_filled_state_percent": {"F 2p": 86, "the rest": 14}, "shares_of_the_lowest_empty_state_percent": {"the rest": 100}}, "structure": {"cell": {"a": 8.484, "b": 4.617, "c": 6.676, "beta": 93.84}, "sites": [["Fr", "2a", 0, 0, 0], ["Be", "4c", 0.1664, 0.5946, 0.5785], ["F", "2b", 0, 0.7171, 0.5], ["F", "4c", 0.1647, 0.4836, 0.7883], ["F", "4c", 0.2142, 0.3561, 0.4269]], "relaxed_in": "r²SCAN", "starting_structure": "a guess, made by putting other elements into another crystal's structure, with its cell estimated from like compounds, by learned potentials and a fit to DFT's volumes"}, "ground_state": {"method": "r²SCAN", "program": "our DFT code", "energy_above_hull_meV_per_atom": 10, "magnetic_order": "none"}, "notes_on_the_results": {"notes": ["The rest of the states lies in shells that aren't named, such as most elements' outer s, or in no orbital, as between the atoms. At the conduction-band bottom it is so large that the named shells are a poor description. Most metals' empty p shells aren't projected on, so their neighbours' counts and shares take in part of that weight.", "The remaining notes are on the crystal's structure and ground state.", "The crystal lies 10 meV per atom above another structure of this formula, one built by analogy with a form of CsBe₂F₅, in space group P4_132."]}, "run_times": {"this_property": ["Our DFT code, r²SCAN single point with density of states (8 atoms, 144 k-points, 1,764-point k-mesh for the density of states): 18 s on 16 vCPUs (AMD EPYC)."]}}